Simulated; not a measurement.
{"material": "C2/m Al₂O₃(100) on Fd-3m C(100)", "family": "junctions of semiconductors and insulators", "design": {"substrate": "C", "film": "Al2O3 C2/m", "fit": 1}, "method": "One abrupt interface between two stoichiometric slabs in vacuum, at 0 K, with the film strained to the substrate. Indices are on the axes of each space group's standard setting. Each crystal was relaxed beforehand in r²SCAN+rVV10 in VASP. The learned potential PET-MAD ranked its faces and endings, and with D3 chose the arrangement, and but for magnetic metals and some other magnets set the film's thinning and inner displacements and each slab's far face, which DFT holds as they are. r²SCAN+rVV10 in our DFT code (PAW, 480 eV, dipole correction) relaxed up to 6 Å on each side of the interface, and the same atoms of each slab alone, for up to three pairs of endings. The values are those of the pair with the highest work of separation less the cost of its two cuts, which is the potential's less what the bare slabs gain in DFT. A bare slab of diamond, Si, Ge or SiC is then run again, as a single point, from parallel and opposed spins on its atoms that lack a fourth neighbour. If that lowers it by over 0.02 J/m², the joined cell is run from the same start. The bare slab is also started with 2 µB on any atom that has only two neighbours, and relaxed from that. A cell that spin lowers by over 0.005 J/m², and leaves with a force of over 0.3 eV/Å, is relaxed again with it, and each cell's lowest state counts. That is done for the first pair of endings, and for any other that trails it by less than the first's bare slabs gain plus 0.15 J/m², and their ranking then counts each joined cell's gain too. Band edges are those of the unstrained bulk crystals in HSE06, plus any spin–orbit shift, lined up by the atoms' potentials in each slab's middle, and followed to the interface along any field there.", "check_against_measurements": {"summary": "The valence offsets were compared with published measurements on 103 pairs, whatever face was measured, and the conduction offsets on 40, many of them derived from measured gaps. They were 0.91 and 0.93 eV off (root mean square). Half of the valence offsets were within 0.38 eV, but 19 missed by over 1 eV, and the worst by 3.9 eV. Sorted afterwards, those with a face that is said to be made neutral by a partly filled plane, or with a warning of a field, did no better than predicting no change, and those with a gap of over 6 eV were about 1.2 eV off. The work and the dipole are unchecked. About a fifth of the library was added after this comparison: most of its magnets, ordered alloys and semimetals, every crystal of over 24 atoms, and those with Pr, Nd or a noble gas.", "properties": {"valence offset": {"bar": "missed, with a mean error in a change of 0.92 eV, against a bar of 0.35 and 1.76 for predicting no change", "least_change_taken_as_resolved": "0.95 eV"}, "conduction offset": {"bar": "missed, with a mean error in a change of 0.70 eV, against a bar of 0.35 and 1.42 for predicting no change", "least_change_taken_as_resolved": "0.95 eV"}}}, "known_limit": "Our DFT code often warns that a k-mesh, which is shifted off Γ, lacks the crystal's symmetry. For 107 bulk crystals with that warning, the HSE06 gaps were within 0.1 eV of VASP's. Its effect on the slabs is untested.", "warnings": ["Nothing tests how far the two crystals would react in time, or whether this interface could be grown. Other faces, endings or oxygen contents can give very different values."], "caution": "Some of these results are doubtful; see the notes after them.", "substrate": {"formula": "C", "space_group": "Fd-3m", "lattice_lengths_A": [3.559, 3.559, 3.559], "face": "(100)", "cells_in_the_ending": 1, "outer_planes_before_relaxing": "C, C at 0.9 Å, C at 1.8 Å, C at 2.7 Å", "hse06_gap_eV": 5.3, "r2scan_rvv10_gap_without_spin_orbit_coupling_eV": 4.34, "spin_orbit_coupling_included": false, "bare_ionisation_energy_eV": null, "bare_electron_affinity_eV": null}, "film": {"formula": "Al2O3", "space_group": "C2/m", "lattice_lengths_A": [11.754, 2.903, 5.61], "face": "(100)", "cells_in_the_ending": 1, "outer_planes_before_relaxing": "AlO₂, Al at 0.9 Å, O₂ at 2.0 Å", "on_the_relaxed_bare_face": "each element's outermost atom lies at a depth of 0.0 Å for O and 0.3 Å for Al", "note": "The lattice lengths are the unstrained crystal's, and the bare levels the strained film's.", "hse06_gap_eV": 6.64, "r2scan_rvv10_gap_without_spin_orbit_coupling_eV": 5.57, "spin_orbit_coupling_included": false, "bare_ionisation_energy_eV": 8.0, "bare_electron_affinity_eV": 1.36}, "fit": "2 cells of Al₂O₃(100) on 5 of C(100), with [001] along [01-3], in 31.7 Å² and 170 atoms; the film is strained by +0.3% and −3.1% in the plane and +1.4% along its normal", "values": {"valence_offset_eV": -1.57, "conduction_offset_eV": -0.23, "work_of_separation_J_per_m2": null, "shortest_distance_across_A": 1.48, "interface_dipole_eV": null, "alignment": "staggered (type II), with the lower conduction edge in Al₂O₃ and the higher valence edge in C"}, "standard_errors": {}, "definitions": {"valence_offset_eV": "The film's valence edge less the substrate's.", "conduction_offset_eV": "The film's conduction edge less the substrate's.", "work_of_separation_J_per_m2": "The energy to part the interface into two relaxed slabs, with the film still strained.", "shortest_distance_across_A": "The shortest distance between an atom of the substrate and one of the film.", "interface_dipole_eV": "How far joining raises the film's levels against the substrate's, from where a common vacuum level puts them."}, "search": ["C ends, before relaxing and in one cell of its face, in C, C at 0.9 Å, C at 1.8 Å, C at 2.7 Å", "Al₂O₃ ends, before relaxing and in one cell of its face, in AlO₂, Al at 0.9 Å, O₂ at 2.0 Å", "the far face of C, away from the interface, is capped with hydrogen, which the count of atoms includes"], "other_endings": [], "bonding": "shortest distance across 1.48 Å (O–C, the film's atom first); contacts within 1.17 times their covalent radii and 0.7 Å of both atoms' shortest: O–C 3.2 per nm² at 1.48 Å, Al–C 6.3 per nm² at 2.09–2.12 Å", "structure": {"cell_A": [[2.516, 5.033, 0.0], [-5.033, 2.516, 0.0], [0.0, 0.0, 51.2]], "symbols": "C C C C C C C C C C C C C C C C H H C C C C C C C C C C C C C C C C H H C C C C C C C C C C C C C C C C H H C C C C C C C C C C C C C C C C H H C C C C C C C C C C C C C C C C H H O O Al Al O O Al Al O O O O Al Al O O Al Al O O O O Al Al O O Al Al O O O O Al Al O O Al Al O O O O Al Al O O Al Al O O O O Al Al O O Al Al O O O O Al Al O O Al Al O O O O Al Al O O Al Al O O", "substrate_atoms": 90, "positions_from_the_learned_potential_A": [[-2.37, 3.78, 7.9], [-2.52, 2.52, 8.74], [-1.26, 2.52, 9.64], [-1.26, 3.77, 10.52], [-2.52, 3.77, 11.41], [-2.52, 2.52, 12.29], [-1.26, 2.52, 13.18], [-1.26, 3.77, 14.07], [-2.52, 3.77, 14.96], [-2.52, 2.52, 15.85], [-1.26, 2.52, 16.74], [-1.26, 3.77, 17.64], [-2.52, 3.77, 18.49], [-2.54, 2.42, 19.36], [-1.31, 2.45, 20.38], [-1.85, 3.76, 20.96], [-2.76, 3.78, 6.89], [-1.36, 3.77, 7.65], [-2.37, 6.29, 7.9], [-2.52, 5.03, 8.74], [-1.26, 5.03, 9.64], [-1.26, 6.29, 10.52], [-2.52, 6.29, 11.41], [-2.52, 5.03, 12.29], [-1.26, 5.03, 13.18], [-1.26, 6.29, 14.07], [-2.52, 6.29, 14.96], [-2.52, 5.03, 15.85], [-1.26, 5.03, 16.74], [-1.26, 6.29, 17.61], [-2.51, 6.32, 18.48], [-2.51, 5.08, 19.31], [-1.34, 5.06, 20.34], [-1.64, 6.35, 21.14], [-2.76, 6.29, 6.89], [-1.36, 6.29, 7.65], [0.15, 1.26, 7.9], [2.51, 5.03, 8.74], [-3.78, 2.52, 9.64], [-3.77, 3.77, 10.52], [-0.0, 1.26, 11.41], [0.0, 0.0, 12.29], [-3.77, 2.52, 13.18], [-3.77, 3.77, 14.07], [-0.0, 1.26, 14.96], [0.0, 0.0, 15.85], [-3.77, 2.52, 16.74], [-3.78, 3.78, 17.62], [-0.0, 1.29, 18.53], [0.02, 0.06, 19.37], [-3.78, 2.51, 20.27], [-3.22, 3.77, 20.92], [-0.25, 1.26, 6.89], [-3.88, 3.77, 7.65], [0.15, 3.78, 7.9], [-0.01, 2.52, 8.74], [1.26, 2.52, 9.64], [1.26, 3.77, 10.52], [-0.0, 3.77, 11.41], [-0.0, 2.52, 12.29], [1.26, 2.52, 13.18], [1.26, 3.77, 14.07], [-0.0, 3.77, 14.96], [-0.0, 2.52, 15.85], [1.26, 2.52, 16.74], [1.25, 3.79, 17.64], [-0.0, 3.77, 18.58], [0.01, 2.53, 19.5], [-3.68, 5.05, 20.33], [1.77, 3.77, 21.18], [-0.25, 3.78, 6.89], [1.15, 3.77, 7.65], [-2.37, 1.26, 7.9], [-0.01, 5.03, 8.74], [1.26, 5.03, 9.64], [-1.26, 1.26, 10.52], [-0.0, 6.29, 11.41], [-0.0, 5.03, 12.29], [1.26, 5.03, 13.18], [-1.26, 1.26, 14.07], [-0.0, 6.29, 14.96], [-0.0, 5.03, 15.85], [1.26, 5.03, 16.74], [-1.26, 1.26, 17.63], [-0.0, 6.25, 18.51], [-0.02, 5.01, 19.48], [1.35, 5.04, 20.35], [-1.4, 1.18, 21.17], [-0.25, 6.29, 6.89], [-1.36, 1.26, 7.65], [-1.61, 6.66, 44.31], [-2.71, 4.45, 44.29], [1.62, 3.67, 44.05], [-3.42, 3.03, 43.47], [0.35, 1.13, 42.41], [1.63, 3.7, 42.23], [-2.16, 5.55, 41.22], [0.39, 1.21, 40.53], [-2.86, 4.16, 40.43], [-1.47, 6.93, 40.32], [0.32, 1.07, 38.56], [-0.83, 5.08, 38.43], [-1.55, 6.78, 38.38], [0.99, 2.43, 37.62], [-2.81, 4.28, 36.59], [-1.49, 6.89, 36.52], [2.26, 4.95, 35.5], [-2.75, 4.39, 34.73], [1.56, 3.57, 34.68], [-2.1, 2.54, 34.55], [-2.82, 4.24, 32.78], [-1.45, 6.98, 32.65], [0.35, 1.14, 32.6], [-2.15, 5.6, 31.84], [1.6, 3.67, 30.81], [0.41, 1.25, 30.74], [-3.39, 3.09, 29.72], [1.67, 3.78, 28.95], [-1.57, 6.74, 28.9], [-2.72, 4.45, 28.77], [1.59, 3.63, 27.03], [-2.07, 2.61, 26.82], [-2.8, 4.31, 26.83], [2.28, 4.98, 26.1], [-1.56, 6.83, 25.04], [-2.81, 4.48, 24.95], [-1.48, 3.79, 24.08], [-1.36, 6.85, 23.16], [-2.17, 2.41, 23.32], [-0.77, 5.12, 23.24], [0.91, 5.4, 44.31], [-0.2, 3.2, 44.29], [-0.9, 4.93, 44.05], [-0.91, 1.77, 43.47], [-2.17, 2.39, 42.41], [-0.89, 4.95, 42.23], [0.35, 4.29, 41.22], [-2.13, 2.47, 40.53], [-0.34, 2.9, 40.43], [1.04, 5.67, 40.32], [-2.2, 2.33, 38.56], [1.69, 3.82, 38.43], [0.96, 5.52, 38.38], [-1.53, 3.69, 37.62], [-0.29, 3.02, 36.59], [1.03, 5.63, 36.52], [-0.25, 6.21, 35.5], [-0.23, 3.13, 34.73], [-0.95, 4.83, 34.68], [0.42, 1.29, 34.55], [-0.3, 2.98, 32.78], [1.07, 5.73, 32.65], [-2.17, 2.39, 32.6], [0.37, 4.34, 31.84], [-0.91, 4.93, 30.81], [-2.11, 2.51, 30.74], [-0.87, 1.83, 29.72], [-0.85, 5.04, 28.95], [0.95, 5.48, 28.9], [-0.2, 3.19, 28.77], [-0.92, 4.89, 26.98], [0.45, 1.33, 26.93], [-0.26, 3.04, 26.84], [-0.24, 6.24, 26.01], [1.04, 5.55, 25.04], [-0.16, 3.12, 24.97], [0.95, 2.4, 23.85], [0.97, 5.73, 23.16], [0.31, 0.96, 23.06], [1.4, 3.75, 22.6]], "relaxed_positions_A": [[-2.37, 3.78, 7.9], [-2.52, 2.52, 8.74], [-1.26, 2.52, 9.64], [-1.26, 3.77, 10.52], [-2.52, 3.77, 11.41], [-2.52, 2.52, 12.29], [-1.26, 2.52, 13.18], [-1.26, 3.77, 14.07], [-2.52, 3.77, 14.96], [-2.52, 2.52, 15.85], [-1.26, 2.52, 16.74], [-1.26, 3.77, 17.64], [-2.52, 3.76, 18.49], [-2.55, 2.43, 19.37], [-1.3, 2.46, 20.4], [-1.84, 3.76, 20.99], [-2.76, 3.78, 6.89], [-1.36, 3.77, 7.65], [-2.37, 6.29, 7.9], [-2.52, 5.03, 8.74], [-1.26, 5.03, 9.64], [-1.26, 6.29, 10.52], [-2.52, 6.29, 11.41], [-2.52, 5.03, 12.29], [-1.26, 5.03, 13.18], [-1.26, 6.29, 14.07], [-2.52, 6.29, 14.96], [-2.52, 5.03, 15.85], [-1.26, 5.03, 16.74], [-1.25, 6.29, 17.62], [-2.51, 6.32, 18.48], [-2.51, 5.07, 19.32], [-1.34, 5.06, 20.34], [-1.65, 6.35, 21.14], [-2.76, 6.29, 6.89], [-1.36, 6.29, 7.65], [0.15, 1.26, 7.9], [2.51, 5.03, 8.74], [-3.78, 2.52, 9.64], [-3.77, 3.77, 10.52], [-0.0, 1.26, 11.41], [0.0, 0.0, 12.29], [-3.77, 2.52, 13.18], [-3.77, 3.77, 14.07], [0.0, 1.26, 14.96], [0.0, 0.0, 15.85], [-3.77, 2.52, 16.74], [-3.78, 3.78, 17.62], [0.0, 1.29, 18.54], [0.02, 0.06, 19.38], [-3.78, 2.51, 20.28], [-3.23, 3.77, 20.95], [-0.25, 1.26, 6.89], [-3.88, 3.77, 7.65], [0.15, 3.78, 7.9], [-0.01, 2.52, 8.74], [1.26, 2.52, 9.64], [1.26, 3.77, 10.52], [-0.0, 3.77, 11.41], [0.0, 2.52, 12.29], [1.26, 2.52, 13.18], [1.26, 3.77, 14.07], [0.0, 3.77, 14.96], [0.0, 2.52, 15.85], [1.26, 2.52, 16.74], [1.25, 3.78, 17.64], [-0.0, 3.77, 18.58], [0.02, 2.53, 19.51], [-3.67, 5.05, 20.33], [1.78, 3.77, 21.18], [-0.25, 3.78, 6.89], [1.15, 3.77, 7.65], [-2.37, 1.26, 7.9], [-0.01, 5.03, 8.74], [1.26, 5.03, 9.64], [-1.26, 1.26, 10.52], [-0.0, 6.29, 11.41], [0.0, 5.03, 12.29], [1.26, 5.03, 13.18], [-1.26, 1.26, 14.07], [0.0, 6.29, 14.96], [0.0, 5.03, 15.85], [1.26, 5.03, 16.74], [-1.25, 1.26, 17.64], [0.01, 6.25, 18.52], [-0.03, 5.01, 19.49], [1.34, 5.04, 20.36], [-1.38, 1.19, 21.16], [-0.25, 6.29, 6.89], [-1.36, 1.26, 7.65], [-1.63, 6.63, 44.34], [-2.73, 4.43, 44.31], [1.6, 3.65, 44.07], [-3.44, 3.01, 43.49], [0.33, 1.11, 42.44], [1.61, 3.67, 42.25], [-2.18, 5.53, 41.24], [0.37, 1.19, 40.55], [-2.87, 4.14, 40.45], [-1.49, 6.9, 40.34], [0.3, 1.05, 38.59], [-0.85, 5.05, 38.45], [-1.57, 6.76, 38.41], [0.97, 2.41, 37.64], [-2.83, 4.25, 36.62], [-1.51, 6.87, 36.54], [2.25, 4.93, 35.52], [-2.76, 4.36, 34.75], [1.55, 3.55, 34.7], [-2.12, 2.52, 34.57], [-2.84, 4.21, 32.81], [-1.46, 6.96, 32.67], [0.33, 1.11, 32.63], [-2.16, 5.58, 31.86], [1.59, 3.65, 30.84], [0.39, 1.23, 30.76], [-3.41, 3.07, 29.74], [1.65, 3.76, 28.97], [-1.59, 6.72, 28.92], [-2.74, 4.43, 28.79], [1.57, 3.6, 27.05], [-2.08, 2.59, 26.83], [-2.82, 4.29, 26.84], [2.26, 4.96, 26.11], [-1.58, 6.81, 25.05], [-2.82, 4.45, 24.96], [-1.49, 3.77, 24.08], [-1.38, 6.84, 23.18], [-2.19, 2.38, 23.34], [-0.78, 5.11, 23.25], [0.89, 5.38, 44.34], [-0.21, 3.17, 44.31], [-0.92, 4.91, 44.07], [-0.92, 1.75, 43.49], [-2.19, 2.37, 42.44], [-0.9, 4.93, 42.25], [0.34, 4.27, 41.24], [-2.15, 2.45, 40.55], [-0.36, 2.88, 40.45], [1.03, 5.65, 40.34], [-2.22, 2.31, 38.59], [1.67, 3.8, 38.45], [0.95, 5.5, 38.41], [-1.54, 3.67, 37.64], [-0.31, 3.0, 36.62], [1.01, 5.61, 36.54], [-0.27, 6.19, 35.52], [-0.25, 3.11, 34.75], [-0.97, 4.81, 34.7], [0.4, 1.26, 34.57], [-0.32, 2.96, 32.81], [1.05, 5.7, 32.67], [-2.19, 2.37, 32.63], [0.35, 4.32, 31.86], [-0.93, 4.9, 30.84], [-2.12, 2.48, 30.76], [-0.89, 1.81, 29.74], [-0.86, 5.01, 28.97], [0.93, 5.46, 28.92], [-0.22, 3.17, 28.79], [-0.94, 4.86, 27.0], [0.43, 1.31, 26.93], [-0.28, 3.02, 26.84], [-0.26, 6.22, 26.02], [1.02, 5.53, 25.06], [-0.17, 3.1, 24.98], [0.95, 2.39, 23.86], [0.96, 5.72, 23.18], [0.29, 0.94, 23.09], [1.39, 3.74, 22.61]], "largest_force_eV_per_A": 0.192}, "spins_of_the_dangling_bonds": ["from a start with parallel spins, and in our DFT code's spheres, the 5 atoms with dangling bonds on C's joining face keep 0.16 to 0.64 µB, of both signs, when it's bare, and next to none in the joined cell", "spin on the dangling bonds of its joining face lowers C's bare slab by 0.17 J/m², once it's relaxed again", "starting the dangling bonds with spin lowers the joined cell by next to nothing"], "notes_on_the_results": {"warnings": ["Alone, the slab of C has states deep in its gap, as a face that isn't fully reconstructed does. Its bare levels, the dipole and the work may therefore be far from a real surface's, and so may the line-up where the crystals hardly bond.", "The dangling bonds' spins were started only in the collinear ways that the method names, on structures that were found without them. r²SCAN often favours magnetism too much, and the real face may have none.", "The bare face of C has an atom with only two neighbours. Such an atom's two spins can lie parallel or paired at nearly the same energy, with quite different levels."], "why_null": "Values of bare_ionisation_energy_eV, bare_electron_affinity_eV, work_of_separation_J_per_m2 and interface_dipole_eV that aren't known to be sound are left out."}, "run_times": ["structure search with the learned potential PET-MAD and D3 (170 atoms): 522 s on 16 vCPUs (AMD EPYC).", "r²SCAN+rVV10 potentials and edges of a bulk crystal in our DFT code, 2 runs (2 to 10 atoms): 5 to 7 s each on 16 vCPUs (AMD EPYC, Intel Xeon).", "HSE06 band edges of a bulk crystal in our DFT code, 2 runs (2 to 10 atoms): 4 to 27 s each on 16 vCPUs (AMD EPYC, Intel Xeon).", "r²SCAN+rVV10 relaxation of a slab in our DFT code, 3 runs (80 to 170 atoms): 45 to 608 s each on 16 vCPUs (AMD EPYC).", "r²SCAN+rVV10 single point of a slab in our DFT code, 3 runs (80 to 170 atoms): 23 to 73 s each on 16 vCPUs (AMD EPYC, Intel Xeon).", "r²SCAN+rVV10 single point of a slab, from further starts of its spins, in our DFT code, 6 runs (90 to 170 atoms): 47 to 160 s each on 16 vCPUs (AMD EPYC, Intel Xeon).", "r²SCAN+rVV10 relaxation of a slab, from further starts of its spins, in our DFT code, 5 runs (90 atoms): 352 to 1,024 s each on 16 vCPUs (AMD EPYC, Intel Xeon).", "HSE06 band edges of C, at listed points and over the zone, in our DFT code (2 atoms): 6 s on 16 vCPUs (AMD EPYC).", "HSE06 band edges of Al₂O₃, at listed points and over the zone, in our DFT code (10 atoms): 12 s on 16 vCPUs (Intel Xeon)."]}